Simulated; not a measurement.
{"property": "how strain changes a point defect's energies", "host": "zinc-blende ZnS", "formula": "ZnS", "defect": "Al on a site of Zn paired with an interstitial H", "symbol": "Al_Zn–H_i", "method": "Plane-wave PAW DFT, in a supercell of 256 sites with one k-point away from Γ, Gaussian smearing of 0.01 eV and no symmetry, at 0 K and without vibrations, dispersion or spin–orbit coupling. Each charge starts from its own lowest site, structure and spin, which a search of many sites, rebonded shapes and random moves had found in r²SCAN and HSE06, without strain and with an older build. HSE06 relaxed the atoms to 0.005 eV/Å without strain, and to 0.01 at each strain of the series. DD-r²SCAN and r²SCAN each moved the atoms again, without strain. Each method has its own lattice and elastic constants, and its cutoff's middle is 510 eV in HSE06, 570 eV in DD-r²SCAN and 570 eV in r²SCAN. DD-r²SCAN is a dielectric-dependent global hybrid on r²SCAN, whose 18.4% of exact exchange is the inverse of r²SCAN's optical permittivity. G₀W₀ gives only the slope of the host's gap, on r²SCAN's orbitals and lattice and among 6×6×6 k-points. Each relaxed cell was searched for lower electronic states. A strained one starts from the unstrained structure and magnetic order, so another form may come lower under strain. Dipoles come from the stress less the perfect supercell's, averaged over the defect's own symmetry. Charged formation energies have Kumagai and Oba's correction, with r²SCAN's static permittivity and its slope in the strain. Their dipoles take the band edge's own slope, in place of the program's estimated offset.", "known_error": "Against measurements, and as a share of their mean size, HSE06 missed the volumes of 12 dopants in Si, Ge, GaAs and diamond by 20% on average, the pressure shifts of 16 levels in Si, Ge, GaAs and InP by 19%, and the traceless dipoles of 6 defects in Si and diamond by 26%, with every clear sign right. Most of those levels' shifts are largely the band's own. No other host was checked, and so no oxide or nitride.", "definitions": "Strain and stress are positive in tension. The conventional cell's a lies along x and its b in the plane of x and y, and tensors are listed as xx, yy, zz, yz, xz and xy. The elastic dipole is minus the formation energy's slope in the strain, with the atoms' chemical potentials fixed. The relaxation volume is that energy's slope in the pressure, where 1 Å³ is 6.24 meV/GPa. It's the crystal's change of volume at a fixed number of sites. An atom's listed neighbours are only its nearest, and may leave out bonds that are over about a tenth longer. A charged defect's values depend on where its electrons go, and have the Fermi level tied to the valence band's top unless they name the conduction band. Where a strain splits either edge, dipoles and slopes take its mean, while the series takes the highest valence state and the lowest conduction one. Under biaxial strain the crystal is a film on the named plane with a free face, and under uniaxial stress a bar along the named direction with free sides, both by linear elasticity. Slopes are for the printed orientation under each equivalent plane or direction. The series takes at each sign the one that lowers the energy most, as if the defect could turn. Each charge is oriented and turned by itself, so the difference of two charges' printed slopes needn't be a level's.", "notes": ["At the charge +2: In the search this pair lay above its separated parts at every Fermi level, so it isn't bound, and would last only while they can't move.", "At a biaxial strain of -2% in HSE06, the charge +2 may have changed its form, as an atom moved 0.45 Å.", "At a biaxial strain of -1% in HSE06, the charge +2 may have changed its form, as an atom moved 0.33 Å."], "host_crystal": {"space_group": "F-43m", "a_b_c_Å": {"HSE06": [5.425, 5.425, 5.425], "DD-r²SCAN": [5.393, 5.393, 5.393], "r²SCAN": [5.39, 5.39, 5.39]}, "volume_per_atom_Å3": {"HSE06": 19.96, "DD-r²SCAN": 19.61, "r²SCAN": 19.58}, "bulk_modulus_GPa": {"HSE06": 75, "DD-r²SCAN": 80, "r²SCAN": 79}, "elastic_constants_in_HSE06_GPa": {"C11": 103, "C12": 61, "C44": 48}, "band_gap_eV": {"HSE06": 3.28, "DD-r²SCAN": 3.93, "r²SCAN": 2.71}, "gap_under_pressure_meV_per_GPa": {"HSE06": 63.2, "DD-r²SCAN": 61.7, "r²SCAN": 58.5, "G₀W₀": 63.8}, "dipole_to_add_per_unit_charge_for_the_conduction_band_in_HSE06_eV": [4.7, 4.7, 4.7, 0.0, 0.0, 0.0]}, "states": [{"charge": 2, "net_spin_μB": 0, "structure_in_HSE06": {"point_group_within_0.04_Å": "m", "in_words": "One H lies between the sites, with 1 S at 1.34 Å. One Al has 4 S at 2.24 to 2.33 Å, and lies 0.20 Å from a site of Zn, which in the perfect crystal has 4 neighbours at a mean 2.35 Å. The host's other largest moves are Zn by 0.79 Å and S by 0.40 Å.", "nearest_atoms_Å": ["H -0.96 -0.96 0.32", "Al 0.96 0.96 -0.32", "S -0.27 -0.27 1.23", "Zn -2.36 -2.37 -0.70", "S 2.21 2.21 1.07", "S -0.48 2.15 -1.59", "S 2.15 -0.48 -1.59"]}, "Bader_charges_and_volumes_in_HSE06": "H -0.03 e and 5.9 Å³; Al +2.33 e and 5.4 Å³; the perfect host's S -0.98 e and 26.7 Å³; the perfect host's Zn +0.98 e and 13.2 Å³", "elastic_dipole_eV": {"HSE06": [9.0, 9.0, 8.2, 0.5, 0.5, 1.6], "DD-r²SCAN": [9.5, 9.5, 8.6, 0.5, 0.5, 1.6], "r²SCAN": [9.6, 9.6, 8.8, 0.5, 0.5, 1.5]}, "relaxation_volume_Å3": {"HSE06": 18.7, "DD-r²SCAN": 18.3, "r²SCAN": 19.0}, "relaxation_volume_with_the_Fermi_level_at_the_conduction_band_Å3": {"HSE06": 39.0, "DD-r²SCAN": 38.1, "r²SCAN": 37.8}, "slopes_of_the_formation_energy": {"meV_per_%_of_biaxial_strain": {"(0 0 1)": {"HSE06": -85, "DD-r²SCAN": -86, "r²SCAN": -86}, "(0 1 0), (1 0 0)": {"HSE06": -66, "DD-r²SCAN": -67, "r²SCAN": -70}}, "meV_per_%_of_strain_under_uniaxial_stress": {"[1 1 0]": {"HSE06": -59, "DD-r²SCAN": -59, "r²SCAN": -58}, "[1 -1 0]": {"HSE06": -27, "DD-r²SCAN": -28, "r²SCAN": -30}, "[1 0 -1], [0 1 -1]": {"HSE06": -28, "DD-r²SCAN": -30, "r²SCAN": -31}, "[0 1 1], [1 0 1]": {"HSE06": -39, "DD-r²SCAN": -39, "r²SCAN": -41}}}}, {"charge": 0, "net_spin_μB": 0, "structure_in_HSE06": {"point_group_within_0.04_Å": "3m", "in_words": "One Al has 1 H at 1.65 Å, 3 S at 2.32 Å and 1 S at 2.58 Å, and lies 0.51 Å from a site of Zn, which in the perfect crystal has 4 neighbours at a mean 2.35 Å. One H lies between the sites, with 1 Al at 1.65 Å.", "nearest_atoms_Å": ["Al -0.48 -0.47 0.48", "H 0.48 0.47 -0.48", "S -2.25 0.58 -0.58", "S 0.58 0.58 2.25", "S 0.58 -2.25 -0.58", "S -1.97 -1.97 1.97"]}, "Bader_charges_and_volumes_in_HSE06": "Al +2.34 e and 5.2 Å³; H -0.73 e and 7.9 Å³", "elastic_dipole_eV": {"HSE06": [0.3, 0.3, 0.3, 1.1, 1.1, -1.1], "DD-r²SCAN": [0.6, 0.6, 0.6, 1.2, 1.2, -1.2], "r²SCAN": [0.9, 0.9, 0.9, 1.2, 1.2, -1.2]}, "relaxation_volume_Å3": {"HSE06": 0.7, "DD-r²SCAN": 1.3, "r²SCAN": 1.8}, "slopes_of_the_formation_energy": {"meV_per_%_of_biaxial_strain": {"(0 0 1), (0 1 0), (1 0 0)": {"HSE06": -3, "DD-r²SCAN": -5, "r²SCAN": -7}}, "meV_per_%_of_strain_under_uniaxial_stress": {"[1 1 0], [1 0 -1], [0 1 -1]": {"HSE06": 10, "DD-r²SCAN": 9, "r²SCAN": 8}, "[1 -1 0], [0 1 1], [1 0 1]": {"HSE06": -13, "DD-r²SCAN": -14, "r²SCAN": -15}}}}], "levels": [{"transition": "(+2/0)", "above_the_valence_band_eV": {"HSE06": 1.44, "DD-r²SCAN": 1.59, "r²SCAN": 0.89}, "growth_of_its_distance_from_the_valence_band_meV_per_GPa": {"HSE06": -56, "DD-r²SCAN": -53, "r²SCAN": -54}, "growth_of_its_distance_from_the_conduction_band_meV_per_GPa": {"HSE06": 119, "DD-r²SCAN": 115, "r²SCAN": 112}}], "agreement_of_the_methods": "Each of the defect's volumes and slopes has 3 methods. Of the 13 that aren't close to zero, they agree on every sign, and their range is a median 6% of the largest size. They agree on the order of the charges' volumes.", "series_in_HSE06": {"hydrostatic_pressure": {"volume_change_%": [-1.5, 0.0, 1.5], "pressure_GPa": [1.16, 0.0, -1.09], "band_gap_eV": [3.356, 3.285, 3.214], "charge_+2": {"change_in_formation_energy_meV": [132, 0, -130], "the_same_at_the_conduction_band_meV": [275, 0, -272], "mean_distance_from_H_to_its_1_nearest_S_Å": [1.342, 1.342, 1.342], "mean_distance_from_Al_to_its_4_nearest_S_Å": [2.266, 2.273, 2.281]}, "charge_0": {"change_in_formation_energy_meV": [5, 0, -5], "mean_distance_from_Al_to_its_1_nearest_H_Å": [1.648, 1.648, 1.647], "mean_distance_from_H_to_its_1_nearest_Al_Å": [1.648, 1.648, 1.647]}, "(+2/0)_above_the_valence_band_eV": [1.379, 1.443, 1.505]}, "biaxial_strain_on_(0 0 1)_unless_another_is_named": {"strain_%": [-2.0, -1.0, 0.0, 1.0, 2.0], "stress_GPa": [-1.97, -0.95, 0.0, 0.9, 1.75], "volume_change_per_unit_strain": 0.82, "band_gap_eV": [3.301, 3.295, 3.285, 3.195, 3.109], "rise_of_the_valence_top_beyond_its_mean_slope_meV": [58, 27, 0, 50, 95], "what_spin–orbit_coupling_would_add_to_that_rise_meV": [-1, 0, 0, -14, -19], "charge_+2": {"plane": ["(0 1 0)", "(0 1 0)", null, "(0 0 1)", "(0 0 1)"], "change_in_formation_energy_meV": [217, 112, 0, 13, 11], "the_same_at_the_conduction_band_meV": [250, 133, 0, -166, -340], "mean_distance_from_H_to_its_1_nearest_S_Å": [1.35, 1.346, 1.342, 1.343, 1.344], "mean_distance_from_Al_to_its_4_nearest_S_Å": [2.265, 2.269, 2.273, 2.277, 2.28]}, "charge_0": {"change_in_formation_energy_meV": [13, 5, 0, -1, 3], "mean_distance_from_Al_to_its_1_nearest_H_Å": [1.647, 1.647, 1.648, 1.647, 1.647], "mean_distance_from_H_to_its_1_nearest_Al_Å": [1.647, 1.647, 1.648, 1.647, 1.647]}, "(+2/0)_above_the_valence_band_eV": [1.341, 1.389, 1.443, 1.436, 1.438]}, "uniaxial_stress_along_[1 1 0]_unless_another_is_named": {"strain_%": [-1.0, 0.0, 1.0], "stress_GPa": [-0.96, 0.0, 0.92], "volume_change_per_unit_strain": 0.42, "band_gap_eV": [3.261, 3.285, 3.238], "rise_of_the_valence_top_beyond_its_mean_slope_meV": [42, 0, 25], "what_spin–orbit_coupling_would_add_to_that_rise_meV": [-13, 0, -5], "charge_+2": {"direction": ["[1 -1 0]", null, "[1 1 0]"], "change_in_formation_energy_meV": [110, 0, -10], "the_same_at_the_conduction_band_meV": [63, 0, -103], "mean_distance_from_H_to_its_1_nearest_S_Å": [1.342, 1.342, 1.343], "mean_distance_from_Al_to_its_4_nearest_S_Å": [2.271, 2.273, 2.275]}, "charge_0": {"direction": ["[1 1 0]", null, "[1 -1 0]"], "change_in_formation_energy_meV": [-11, 0, -13], "mean_distance_from_Al_to_its_1_nearest_H_Å": [1.646, 1.648, 1.646], "mean_distance_from_H_to_its_1_nearest_Al_Å": [1.646, 1.648, 1.646]}, "(+2/0)_above_the_valence_band_eV": [1.382, 1.443, 1.441]}}, "run_times": ["HSE06 relaxation and search for lower states of the perfect supercell, in the DFT code (256 atoms): 72 s on one H200.", "HSE06 relaxation and search for lower states, in the DFT code, 2 runs (257 atoms): 83 to 87 s each on one H100.", "HSE06 relaxations and searches for lower states under strain of the perfect supercell, in the DFT code, 5 runs (256 atoms): 132 to 258 s each on one H200.", "HSE06 relaxations and searches for lower states under strain, in the DFT code, 2 runs (257 atoms): 614 to 625 s each on one H100.", "DD-r²SCAN relaxation and search for lower states of the perfect supercell, in the DFT code (256 atoms): 98 s on one H200.", "DD-r²SCAN relaxation and search for lower states, in the DFT code, 2 runs (257 atoms): 117 to 123 s each on one H100.", "r²SCAN relaxation and search for lower states of the perfect supercell, in the DFT code (256 atoms): 295 s on 32 vCPUs (AMD EPYC).", "r²SCAN relaxation and search for lower states, in the DFT code, 2 runs (257 atoms): 345 to 350 s each on 32 vCPUs (AMD EPYC 9755)."]}